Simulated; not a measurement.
{"title": "Diffusion of Cl through Ni₃Si, as an interstitial", "series": ["Cl in silicides, between the sites", "Light impurities in Ni₃Si, between the sites"], "method": "Plane-wave PAW DFT in VASP 6.6.1, in a neutral periodic cell of the ideal crystal, of fixed size, with no spin–orbit coupling. The supercells have no spin, though PBEsol tested the guest's main structures for a moment. The learned potentials PET-MAD-S 1.6 and PET-OMat-S 1.0 proposed structures and shaped the optimiser's steps, and give none of the values. r²SCAN relaxed them with quicker settings: a coarse 2×2×2 k-mesh, a smearing of 0.2 eV, a cutoff of 400 eV, and softer PAW datasets, some with fewer semicore shells. Those also gave the guest's force constants, by central differences with the host held still. Its final energies are single points at 500 eV, with the recommended or harder datasets, on a 6×6×6 mesh in the coarse mesh's density (Harris's energy), extrapolated from a smearing of 0.1 eV to none. For those each structure was given any symmetry that it had within 0.1 Å, and stretched to those datasets' lattice, which was relaxed at 800 eV. r²SCAN+rVV10, PBEsol and RPBE gave single points at those structures on the coarse mesh, stretched to each one's own lattice (for r²SCAN+rVV10 only to first order, by the pressure), and take r²SCAN's correction for the mesh and its force constants. Each relaxed its own gases and elements.", "search": "Between them the potentials found 16 forms and tried 144 paths. r²SCAN's runs on those that could matter numbered 30 for single points, 7 for relaxations and 9 for searches for saddles. Each new saddle that converged was followed down to its ends. Twenty random cases were searched again, harder and from another seed but with the same potentials. They gave no path that was over 0.02 eV (1%) lower. The guest may push out a host atom that stays near, but the crystal has no other defect. In a real film, grain boundaries are often much faster than the lattice.", "definitions": "A migration barrier is the highest saddle of the lowest path found on which the guest can travel without end in those directions, over its lowest form. Directions are on the conventional cell's three axes. The diffusivity is a lone interstitial's, from harmonic transition-state theory for each hop found, summed over the crystal's network of them. It counts only the guest's own vibrations, and leaves out the host's, tunnelling, recrossing, expansion, melting and changes of phase. The theory fails where a barrier is under a few kT, and an error of 0.1 eV is 0.75 decades at 400 °C. The activation energy and D₀ are those of the tangent to ln D against 1/kT. The permeability is the interstitials' steady flux times a film's thickness, with 1 bar of each named gas on one side and no guest on the other. It assumes a dilute solution, surfaces in equilibrium with the gases, and that no compound of the guest forms, so under a reactive gas it's only a coefficient, to be scaled down to the guest's real activity. A relaxation volume is the defect's swelling of the crystal at a fixed shape: the rise in the cell's pressure times its volume, over the bulk modulus for an even scaling of the perfect crystal. A free crystal's can differ much where the crystal is anisotropic or its atoms shift under pressure, and a small one even in sign. The strain energy is roughly what the even swelling would release, and hasn't been taken off.", "known_errors": "We found no sound measurement for this sort of guest and host, so these values are unchecked. In tests, a still finer mesh moved barriers by up to 0.04 eV (3%) in eight cases, harder datasets at 600 eV by up to 0.01 eV (1%) in six, and a self-consistent density by as much in five. The fine mesh's own correction can be 0.2 eV (about 10%), so the path that the coarse one chose may not be quite the lowest. The cell's size wasn't tested. Relaxation volumes come from the coarse mesh, and were up to 12% off for five interstitials, and probably about 20% for copper's vacancy, though one doubtful test gave 50%. A hop that seemed to lie well under the highest had only one single point, which can miss its top.", "doubts": ["Some of these results are doubtful; see the notes after them."], "host": {"name": "Ni₃Si", "structure": "Cu₃Au type", "space_group": "Pm-3m (221)", "r²SCAN lattice constants, Å": [3.466, 3.466, 3.466], "r²SCAN bulk modulus, under a uniform stretch with no relaxation, GPa": 239, "supercell": "108 sites, about 10 Å or more from their images", "formation energy, eV per atom": {"r²SCAN": -0.44, "r²SCAN+rVV10": -0.46, "PBEsol": -0.53, "RPBE": -0.43}, "r²SCAN mean Bader charges, e": {"Ni": -0.16, "Si": 0.47}}, "traps": "In r²SCAN, the Ni vacancy binds this guest by 4.15 eV. In r²SCAN, the Si vacancy binds this guest by 5.74 eV. With vacancies in equilibrium, r²SCAN has at most about 10^-19 of the guests as interstitials at 400 °C. So a measured diffusivity would be that much lower, unless the guest moves faster with vacancies, which wasn't calculated. Such traps lower the effective diffusivity, but not the steady permeation by interstitials.", "values": {"migration barrier in all three dimensions, eV": {"static": {"r²SCAN": 0.15, "r²SCAN+rVV10": 0.14, "PBEsol": 0.15, "RPBE": 0.12}, "with zero-point energies": {"r²SCAN": 0.12, "r²SCAN+rVV10": 0.12, "PBEsol": 0.13, "RPBE": 0.11}}, "agreement": "r²SCAN, r²SCAN+rVV10, PBEsol and RPBE put the lowest static barrier from 0.12 to 0.15 eV, a spread of 20% of r²SCAN's value.", "diffusivity": {"log₁₀ D, with D in m²/s": {"100 °C": {"r²SCAN": -9.0, "r²SCAN+rVV10": -9.0, "PBEsol": -9.0, "RPBE": -8.9}, "400 °C": {"r²SCAN": -8.3, "r²SCAN+rVV10": -8.3, "PBEsol": -8.4, "RPBE": -8.3}, "800 °C": {"r²SCAN": -8.1, "r²SCAN+rVV10": -8.0, "PBEsol": -8.1, "RPBE": -8.0}}, "activation energy at 400 °C, eV": {"r²SCAN": 0.1, "r²SCAN+rVV10": 0.1, "PBEsol": 0.11, "RPBE": 0.1}, "log₁₀ D₀ at 400 °C, with D₀ in m²/s": {"r²SCAN": -7.6, "r²SCAN+rVV10": -7.6, "PBEsol": -7.5, "RPBE": -7.5}}, "log₁₀ of the permeability, in atoms m⁻¹ s⁻¹": {"under Cl₂": {"100 °C": {"r²SCAN": -73.3, "r²SCAN+rVV10": -72.8, "PBEsol": -68.4, "RPBE": -67.6}, "400 °C": {"r²SCAN": -32.8, "r²SCAN+rVV10": -32.5, "PBEsol": -30.0, "RPBE": -29.6}, "800 °C": {"r²SCAN": -13.9, "r²SCAN+rVV10": -13.7, "PBEsol": -12.2, "RPBE": -12.0}}, "under HCl and H₂": {"100 °C": {"r²SCAN": -86.6, "r²SCAN+rVV10": -86.0, "PBEsol": -81.1, "RPBE": -80.0}, "400 °C": {"r²SCAN": -40.3, "r²SCAN+rVV10": -40.0, "PBEsol": -37.3, "RPBE": -36.7}, "800 °C": {"r²SCAN": -18.8, "r²SCAN+rVV10": -18.6, "PBEsol": -16.9, "RPBE": -16.5}}}}, "the lowest form, in r²SCAN": {"form": "The guest lies 1.47 Å from the nearest site, which is one of Ni.", "guest's nearest atoms' distances, Å": {"Ni": [1.99, 1.99, 1.99, 2.22, 2.22, 2.22]}, "guest's Bader charge, e": -0.62, "guest's Bader volume, Å³": 11.8, "quanta of the guest's vibrations, meV": [28, 58, 58], "relaxation volume, Å³": 26.7, "strain energy of the fixed cell, eV": 0.47, "atoms around the guest (x y z from it, Å)": "Ni -0.90 0.47 -1.71; Ni -0.47 -1.71 0.90; Ni 1.71 0.90 0.47; Ni -2.15 0.32 0.45; Ni -0.45 2.15 0.32; Ni -0.32 0.45 2.15; Si 1.53 -1.53 -1.53; Si -2.17 -1.51 -1.47; Si 1.47 2.17 -1.51; Si 1.51 -1.47 2.17; Ni -0.33 -3.04 -1.35; Ni 3.04 -1.35 0.33; Ni 1.35 0.33 -3.04; Ni 3.12 0.36 -1.40; Ni 1.40 -3.12 0.36; Ni -0.36 -1.40 -3.12; Si -2.20 2.25 -1.41; Si -2.25 -1.41 2.20; Si 1.41 2.20 2.25"}, "the highest saddle for travel in all three dimensions, in r²SCAN": {"on a hop in which": "the guest moves 0.97 Å", "form": "The guest lies 1.29 Å from the nearest site, which is one of Ni. Sites with no atom of their own within 0.7 Å: Ni (1.3 Å from the guest), Ni (1.3 Å from the guest). An atom of Ni (2.0 Å from the guest) lies off the sites, or shares one. An atom of Ni (2.0 Å from the guest) lies off the sites, or shares one.", "guest's nearest atoms' distances, Å": {"Ni": [1.98, 1.98, 2.04, 2.24], "Si": [2.34]}, "guest's Bader charge, e": -0.66, "guest's Bader volume, Å³": 12.4, "quanta of the guest's vibrations across the path, meV": [32, 63], "relaxation volume, Å³": 26.1, "strain energy of the fixed cell, eV": 0.45, "atoms around the guest (x y z from it, Å)": "Ni 1.42 -1.31 -0.43; Ni -1.31 1.42 -0.43; Ni 0.94 0.94 1.55; Ni 0.69 0.69 -2.02; Si -1.19 -1.19 1.62; Ni 2.56 0.83 -0.34; Ni 0.83 2.56 -0.34; Si -1.15 -1.15 -2.24; Ni -2.70 -0.99 -0.34; Ni -0.99 -2.70 -0.34; Si 2.53 -1.06 1.56; Si -1.06 2.53 1.56; Ni -2.79 0.72 1.42; Ni 0.72 -2.79 1.42; Ni 0.70 -1.02 3.10; Ni -1.02 0.70 3.10"}, "path": {"about": "These hops can be repeated without end, with any steps between forms that differ by under 0.35 Å, which are taken to have no barrier and aren't listed. Energies here are r²SCAN's with the quicker settings, which can be 0.1 eV or more off, over form A, which is the lowest. A form with no energy wasn't fully relaxed in DFT, and its shape may be a learned potential's. A is in none of these hops, so the barrier includes their forms' height over it, and reaching them from A may cost more.", "forms": {"A": {"energy, eV": 0.0, "form": "The guest lies 1.47 Å from the nearest site, which is one of Ni.", "guest's nearest atoms' distances, Å": {"Ni": [1.99, 1.99, 1.99, 2.22, 2.22, 2.22]}}, "B": {"energy, eV": 0.06, "form": "The guest lies 1.47 Å from the nearest site, which is one of Ni.", "guest's nearest atoms' distances, Å": {"Ni": [1.98, 1.98, 1.98, 2.2, 2.2, 2.2]}}, "C": {"energy, eV": 0.08, "form": "The guest lies 1.24 Å from the nearest site, which is one of Ni. Sites with no atom of their own within 0.7 Å: Ni (1.2 Å from the guest), Ni (1.2 Å from the guest). An atom of Ni (2.0 Å from the guest) lies off the sites, or shares one. An atom of Ni (2.0 Å from the guest) lies off the sites, or shares one.", "guest's nearest atoms' distances, Å": {"Ni": [1.99, 1.99, 2.24, 2.24, 2.56, 2.56], "Si": [2.4, 2.4]}}, "D": {"energy, eV": 0.11, "form": "The guest lies 1.32 Å from the nearest site, which is one of Si. Sites with no atom of their own within 0.7 Å: Si (1.3 Å from the guest), Ni (1.3 Å from the guest). An atom of Ni (2.0 Å from the guest) lies off the sites, or shares one. An atom of Si (2.1 Å from the guest) lies off the sites, or shares one.", "guest's nearest atoms' distances, Å": {"Ni": [2.02, 2.1, 2.1, 2.35, 2.52, 2.52], "Si": [2.08]}}}, "hops": [{"from": "B", "to": "C", "in which": "the guest moves 0.97 Å", "top, eV": 0.18}, {"from": "C", "to": "D", "in which": "the guest moves 0.94 Å", "top, eV": 0.15}, {"from": "D", "to": "C", "in which": "the guest moves 0.94 Å", "top, eV": 0.15}, {"from": "C", "to": "B", "in which": "the guest moves 0.97 Å", "top, eV": 0.18}]}, "notes_on_the_results": {"doubts": ["The fixed cell holds 0.47 eV of strain with the lowest interstitial, and in a larger one its energy would probably be lower by half of that or more.", "The fixed cell holds 0.45 eV of strain with the highest saddle, and in a larger one its energy would probably be lower by half of that or more."]}, "run_times": ["a perfect crystal, relaxed in r²SCAN in VASP, 4 runs (1 to 4 atoms): 64 to 166 s each on 32 vCPUs (AMD EPYC, Intel Xeon).", "a perfect crystal, relaxed in PBEsol in VASP, 3 runs (1 to 4 atoms): 35 to 103 s each on 32 vCPUs (AMD EPYC, Intel Xeon).", "a perfect crystal, relaxed in RPBE in VASP, 3 runs (1 to 4 atoms): 33 to 78 s each on 32 vCPUs (AMD EPYC, Intel Xeon).", "a perfect crystal, relaxed in r²SCAN+rVV10 in VASP, 3 runs (1 to 4 atoms): 77 to 178 s each on 32 vCPUs (AMD EPYC, Intel Xeon).", "a reference gas, relaxed in r²SCAN in VASP, with its vibrations, 3 runs (2 atoms): 197 to 272 s each on 16 vCPUs (AMD EPYC).", "a reference gas, relaxed in PBEsol in VASP, with its vibrations, 3 runs (2 atoms): 118 to 195 s each on 16 vCPUs (AMD EPYC).", "a reference gas, relaxed in RPBE in VASP, with its vibrations, 3 runs (2 atoms): 90 to 118 s each on 16 vCPUs (AMD EPYC).", "a reference gas, relaxed in r²SCAN+rVV10 in VASP, with its vibrations, 3 runs (2 atoms): 550 to 918 s each on 16 vCPUs (AMD EPYC).", "single points in r²SCAN and r²SCAN+rVV10 in VASP, with Bader charges by critic2, and r²SCAN's levels on the fine mesh, 7 runs (108 to 109 atoms): 1,891 to 11,728 s each on 32 vCPUs (AMD EPYC, Intel Xeon).", "a PBEsol single point in VASP, on the coarse mesh, 7 runs (108 to 109 atoms): 574 to 949 s each on 16 vCPUs (AMD EPYC, Intel Xeon).", "a RPBE single point in VASP, on the coarse mesh, 7 runs (108 to 109 atoms): 456 to 858 s each on 16 vCPUs (AMD EPYC, Intel Xeon).", "a search for forms and paths with the learned potential PET-MAD-S 1.6, which only proposes structures (109 atoms): 1,067 s on 8 vCPUs (Intel Xeon).", "a search for forms and paths with the learned potential PET-OMat-S 1.0, which only proposes structures (109 atoms): 971 s on 8 vCPUs (AMD EPYC).", "the choice of the next runs, with any further paths from the learned potential PET-MAD-S 1.6, 10 runs: 2 to 65 s each on 4 vCPUs (AMD EPYC, Intel Xeon).", "a r²SCAN single point in VASP, to screen a proposed structure, 30 runs (109 atoms): 587 to 1,228 s each on 16 vCPUs (AMD EPYC, Intel Xeon).", "a r²SCAN relaxation in VASP, with the guest's force constants, 7 runs (109 atoms): 1,737 to 6,076 s each on 32 vCPUs (AMD EPYC, Intel Xeon).", "a r²SCAN search for a saddle in VASP, with the guest's force constants and a descent to its ends, 6 runs (109 atoms): 1,985 to 5,143 s each on 32 vCPUs (AMD EPYC, Intel Xeon).", "a r²SCAN search for a saddle in VASP, from an elastic band, with the guest's force constants and a descent to its ends, 3 runs (109 atoms): 8,174 to 13,291 s each on 32 vCPUs (AMD EPYC, Intel Xeon).", "PBEsol single points in VASP, with and without spin, 2 runs (109 atoms): 1,131 to 1,397 s each on 16 vCPUs (Intel Xeon)."]}